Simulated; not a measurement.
{"reaction": "CrO2Cl2 + SiH(CH3)3 → CrH(O)2Cl + SiCl(CH3)3", "what": "Exchange of ligands in the gas: Cl on Cr changes places with H on the Si of SiH(CH3)3.", "about": "One reaction of two uncharged molecules in the gas. The first is a precursor for atomic layer or chemical vapour deposition, a fragment of one or the product of its earlier exchanges, and the other a co-reactant, etchant, by-product or radical that it may meet. Such reactions run where doses overlap, and are only analogues of those on a surface. The reaction was listed by rule, so the same pair may react faster in another way, and its molecules may never have been made. Each is taken as a monomer, though some, such as BH3 and many of Al's, dimerise. Formulas show which atoms are joined, and no multiple bonds.", "method": {"program": "PySCF 2.15.1, in Gaussian basis sets with density fitting. Elements beyond Kr have scalar-relativistic core potentials, and lighter ones no relativity.", "search": "The learned potential OrbMol-v2 searched each molecule's shapes, conformers and spins. It sought the path from random guesses with the bonds half made, and by drawing the free molecules together, and followed each saddle down on both sides. Isomers of one complex are taken to interconvert freely.", "structures": "The lowest few forms of each molecule and the lowest path's saddles were relaxed in ωB97X-D3(BJ), in def2-TZVP with def2-SVP on C and H. So were that path's intermediates, and the reactants' complex and the deepest one where the potential binds them by over 34 kJ/mol, in one whole spin. That functional also gave the harmonic vibrations (by finite differences), the dipoles, the Mayer bond orders and the Hirshfeld charges, whose free atoms are spherical, spin-restricted Hartree–Fock ones.", "energies": "Single points on those structures in def2-TZVPD, with no counterpoise correction. ωB97M-V is the main method, and each molecule has the spin that is lowest in it. Open shells are unrestricted, and so is a singlet saddle, pair's complex or molecule with a partly filled d shell, where ωB97X-D3(BJ) finds that lower. Those states were tested for stability only in that functional, from which the others start. The d⁰ molecules of Cr, Ru and Os were tested too, unless a doubt says otherwise, but are taken as open shells only where all four functionals prefer that by 8 kJ/mol or more, since exact exchange favours it. Other singlet molecules are restricted and untested. r²SCAN has no exact exchange, and usually puts barriers too low. Spin–orbit coupling is left out, but for the levels of free O, OH and halogen atoms, which are from separate first-order PBE0 runs in our DFT code.", "CCSD(T)": "On restricted Hartree–Fock orbitals with a frozen core, in def2-TZVPP, plus MP2's change on going to def2-QZVPP. It isn't extrapolated to a complete basis. Transition metals' outer s and p shells, and the d shells of Ga to Br and In to I, are correlated in these valence bases with no counterpoise correction, which overbinds their saddles and complexes (by up to 26 kJ/mol, or 39%, in a few tests in MP2).", "thermal_terms": "Ideal gases at 1 bar, of rigid rotors with unscaled harmonic vibrations, each in one conformer. The entropy of modes under about 100 cm⁻¹ is damped by Grimme's formula. All the methods share these terms.", "rates": "Transition-state theory from the free reactants over each saddle, with Eckart's tunnelling. That is in series with their meeting, as hard spheres 5 Å across, and with the products' parting, by detailed balance with such a meeting (or for a single product, with its falling apart at kT/h). They're forward rates, in the limit of high pressure, with any complex in a steady state. An error of 10 kJ/mol changes one eightfold at 300 °C. The shared entropies' error can be tenfold too, and isn't in the spread."}, "known_errors": ["Against measurements on small molecules, ωB97M-V missed three of our five marks. Its reaction enthalpies are off by 7 kJ/mol on average (8%) in 27 cases with no transition metal, which passed, and by 20 (24%) in 14 with one, which missed. Its 16 rates of abstraction are off threefold on average, which passed. Its 12 other rates are off twentyfold, and their changes between like cases by 106%, which missed. The worst are its only two of transition metals: Ti(NMe2)4 with NH3 is ten million times too slow, for no known reason, and Fe(CO)4 with H2, which changes spin, 20,000 times too fast. Its 20 activation energies are off by 7 kJ/mol (42%), which missed. In that order CCSD(T), which lacks that Ti case, is off by 6%, 16%, elevenfold, eightfold and 21%. Four more cases have no calculated rate. Nearly all the rates are of silanes and germanes, and none is of Mo, W, Ru, Rh or Ir, nor of an exchange between centres, a silylation, an addition to an oxo or a transfer of O.", "In 47 random cases with a rate, most of them small, a separate search from other random starts gave one over ten times higher in 1 (2%), by 300,000 times, and over ten times lower in 2.", "DFT refines only the potential's lowest saddle for a stage, unless that fails. "], "molecules": {"CrO2Cl2": {"spin": "singlet", "reacting_bonds": ["Cr–Cl 2.11 Å, order 1.05"], "charges_e": ["Cr +0.70"], "dipole_D": 0.34, "symmetry_number": 2}, "SiH(CH3)3": {"spin": "singlet", "reacting_bonds": ["Si–H 1.49 Å, order 0.94"], "charges_e": ["Si +0.36"], "dipole_D": 0.64, "symmetry_number": 3}, "CrH(O)2Cl": {"spin": "singlet", "reacting_bonds": ["Cr–H 1.55 Å, order 0.83"], "charges_e": ["Cr +0.69"], "dipole_D": 0.98, "symmetry_number": 1}, "SiCl(CH3)3": {"spin": "singlet", "reacting_bonds": ["Si–Cl 2.08 Å, order 1.09"], "charges_e": ["Si +0.39"], "dipole_D": 2.32, "symmetry_number": 3}}, "reaction_enthalpy_at_298_K_kJ_mol": {"ωB97M-V": -42.5, "PW6B95-D3(BJ)": -24.1, "PBE0-D3(BJ)": -23.7, "r²SCAN-D4": -6.5, "CCSD(T)": -29.7, "range": "36.0 kJ/mol, 142% of their mean size", "signs": "agree"}, "of_which_zero_point_kJ_mol": -2.5, "reaction_entropy_at_298_K_J_mol_K": 10.2, "ωB97M-V_reaction_free_energy_at_1_bar_kJ_mol": {"100 °C": -46.3, "200 °C": -47.4, "300 °C": -48.5, "400 °C": -49.7}, "paths": [{"whole_spin": "singlet", "tries": 152, "path": "The lowest found. A lower one may exist.", "stages": [{"saddle_between": "the reactants' complex and the products' complex, by descents in DFT", "imaginary_mode_cm-1": "170i", "enthalpy_over_the_free_reactants_at_298_K_kJ_mol": {"ωB97M-V": 65.3, "PW6B95-D3(BJ)": 64.5, "PBE0-D3(BJ)": 61.6, "r²SCAN-D4": 70.7, "CCSD(T)": 61.3, "range": "9.4 kJ/mol, 15% of their mean size", "signs": "agree"}, "of_which_zero_point_kJ_mol": 3.3, "entropy_at_298_K_J_mol_K": -171.1, "parting": ["Cr–Cl 2.34 Å, order 0.72", "Si–H 1.78 Å, order 0.27"], "forming": ["Cr–H 1.60 Å, order 0.59", "Si–Cl 2.46 Å, order 0.49"], "other_bonds_between_the_two": ["Cr–Si 3.00 Å, order 0.19"], "charge_on_the_first_reactants_atoms_e": -0.23, "structure_Å": "Cr 0.00 0.00 0.00; Cl -2.03 0.86 0.80; Cl 0.74 2.00 0.47; O 0.74 -0.97 0.94; O 0.41 -0.22 -1.47; C -2.26 -1.51 2.73; H -2.56 -2.48 3.14; H -1.22 -1.32 3.02; H -2.89 -0.72 3.16; Si -2.40 -1.58 0.88; H -1.16 -1.05 -0.29; C -1.69 -3.23 0.35; H -2.33 -4.02 0.79; H -1.70 -3.36 -0.75; H -0.66 -3.37 0.71; C -4.06 -1.37 0.08; H -3.94 -1.09 -0.98; H -4.66 -0.59 0.57; H -4.60 -2.33 0.12"}]}], "rates": {"°C": [100, 200, 300, 400], "log10_rate_constant_cm3_per_molecule_and_s": {"ωB97M-V": [-24.6, -22.6, -21.2, -20.3], "PW6B95-D3(BJ)": [-24.5, -22.5, -21.1, -20.2], "PBE0-D3(BJ)": [-24.1, -22.2, -20.9, -20.0], "r²SCAN-D4": [-25.3, -23.2, -21.7, -20.7], "CCSD(T)": [-24.0, -22.1, -20.8, -19.9], "range": [1.3, 1.1, 0.9, 0.8]}, "ωB97M-V_log10_chance_per_collision": [-15.1, -13.1, -11.8, -10.9], "ωB97M-V_limited_at_300_°C_by": "a saddle", "ωB97M-V_tunnelling_factor_at_the_highest_saddle": [1.0, 1.0, 1.0, 1.0]}, "doubts": ["Some of these results are doubtful; see the notes after them."], "notes_on_the_results": {"doubts": ["In ωB97X-D3(BJ) CrH(O)2Cl has a singlet form at least 148 kJ/mol lower, in which a new H–O bond has formed and a ligand has left the Cr, so it may not last."]}, "run_times": ["search over shapes, conformers and spins, with the learned potential OrbMol-v2, 4 runs (5 to 14 atoms): 16 to 29 s each on 4 vCPUs (AMD EPYC, Intel Xeon).", "ωB97X-D3(BJ) relaxations and vibrations, and single points in four functionals, in PySCF, 5 runs (5 to 14 atoms): 128 to 1,545 s each on 8 vCPUs (AMD EPYC, Intel Xeon).", "ωB97X-D3(BJ) relaxations and vibrations, and single points in four functionals, in PySCF (14 atoms): 213 s on 4 vCPUs (AMD EPYC).", "search for a reaction's path, with the learned potential OrbMol-v2, 2 runs (19 atoms): 581 to 906 s each on 16 vCPUs (AMD EPYC).", "ωB97X-D3(BJ) saddle search and vibrations, and single points in four functionals, in PySCF (19 atoms): 2,580 s on 16 vCPUs (AMD EPYC).", "CCSD(T) in a triple-zeta basis, and MP2 in that and a quadruple-zeta one, in PySCF (19 atoms): 9,554 s on 32 vCPUs (Intel Xeon).", "CCSD(T) in a triple-zeta basis, and MP2 in that and a quadruple-zeta one, in PySCF, 3 runs (5 to 14 atoms): 278 to 525 s each on 8 vCPUs (AMD EPYC, Intel Xeon).", "CCSD(T) in a triple-zeta basis, and MP2 in that and a quadruple-zeta one, in PySCF (14 atoms): 504 s on 16 vCPUs (AMD EPYC)."]}